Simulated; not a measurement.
{"formula": "La2Ag7Al3", "space_group": "P2/m", "property": "orbital make-up of the electronic states", "method": {"name": "r²SCAN, with Löwdin's projections of the states", "program": "our DFT code", "known_error": "In our tests on 61 crystals, our DFT code and VASP agreed within 0.05 eV on a centre and 1 point on a share nine times in ten, but another choice of orbitals often changes a share by 10 to 60% of itself, and typically moves a centre by 0.1 eV, or by 0.3 for an early metal's d and 0.7 for a metal's p."}, "notes": ["Our DFT code projects the states on free atoms' orbitals, made orthogonal by Löwdin's method, and our own script averages over energy, so counts and shares are approximate.", "A shell's centre is the mean energy of the middle 80% of its filled states, over all its element's atoms, and its marks are the means around their 10% and 90% points. Its count includes its share of the bonds, so a formally empty shell has one too.", "Energies are from the Fermi level, and states are counted down to −12 eV, or −17 for La 5d and Al 3p. A shell may have gaps between its marks, so its centre is a mean and needn't be a level. Weight in a distant band can pull a mark far out, and the centre too.", "Densities of states are of both spins, and are converged to about 5%, except beside narrow peaks and in dips. Those at the Fermi level are averaged over about 0.1 eV, so beside a steep edge they take in its tail.", "The rest of the states lies in shells that aren't named, such as most elements' outer s, or in no orbital, as between the atoms. Most metals' empty p shells aren't projected on, so their neighbours' counts and shares take in part of that weight.", "The d shell of La is wide enough to take in part of the neighbours' states, so its weight in the filled states and at the Fermi level can be too high.", "The f shell of La is empty in the free atom, so its count is mixed in from other states, and its weight in the filled states and at the Fermi level depends much on the projection."], "structure": {"cell": {"a": 5.678, "b": 4.553, "c": 9.474, "beta": 90.66}, "sites": [["La", "2m", 0.243, 0, 0.7482], ["Ag", "1b", 0, 0.5, 0], ["Ag", "1e", 0.5, 0.5, 0], ["Ag", "1f", 0, 0.5, 0.5], ["Ag", "2m", 0.2535, 0, 0.0943], ["Ag", "2m", 0.2693, 0, 0.4113], ["Al", "1h", 0.5, 0.5, 0.5], ["Al", "2n", 0.2479, 0.5, 0.2489]], "relaxed_in": "r²SCAN", "starting_structure": "a guess, made by putting other elements into another crystal's structure, and relaxing or resizing it with learned potentials"}, "values": {"filled_shells": {"La 5d": {"electrons_per_atom": 2.3, "centre_eV": -2.12, "lower_mark_eV": -6.0, "upper_mark_eV": -0.2}, "La 4f": {"electrons_per_atom": 0.1, "centre_eV": -2.16, "lower_mark_eV": -5.8, "upper_mark_eV": -0.2}, "Ag 4d": {"electrons_per_atom": 9.8, "centre_eV": -5.24, "lower_mark_eV": -6.3, "upper_mark_eV": -4.1}, "Al 3p": {"electrons_per_atom": 2.6, "centre_eV": -2.84, "lower_mark_eV": -6.5, "upper_mark_eV": -0.5}}, "states_at_the_fermi_level_per_eV_per_atom": 0.43, "mean_states_per_eV_per_atom_in_ranges_from_the_fermi_level": {"−1.5 to 0 eV": 0.46, "−0.3 to 0 eV": 0.44, "0 to 0.3 eV": 0.43, "0 to 1.5 eV": 0.38}, "shares_at_the_fermi_level_percent": {"La 5d": 37, "Al 3p": 27, "Ag 4d": 7, "La 4f": 4, "the rest": 25}, "states_at_the_fermi_level_per_eV_per_atom_of_its_element": {"La 5d": 0.94, "La 4f": 0.1, "Ag 4d": 0.052, "Al 3p": 0.47}}, "ground_state": {"method": "r²SCAN", "program": "our DFT code", "energy_above_hull_meV_per_atom": 4, "magnetic_order": "none"}, "notes_on_the_results": {"notes": ["Within 1.5 eV of the Fermi level the density of states, per eV and atom and averaged over about 0.1 eV, is highest (0.53) at −1.10 eV. Within 1.5 eV of the Fermi level it is lowest (0.28) at +1.20 eV."]}, "run_times": {"this_property": ["Our DFT code, r²SCAN single point with density of states (12 atoms, 192 k-points, 1,260-point k-mesh for the density of states): 49 s on 16 vCPUs (AMD EPYC)."]}}